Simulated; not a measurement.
{"series": "Wet etching by peracetic acid with HF, as an oxidant, with 3 further water molecules: Si(SiH₃)–SiH₃, with H or F on the centre", "what_changes": "the number of F groups on the centre", "about": "These values are gathered from the members' own records, and the series may have further members that aren't given here. A pair of members is compared in the methods that have both. The methods disagree on it if two put it in opposite orders, each by more than any stated margin, and it's otherwise too close to tell if one is within that margin. Signs are counted likewise. A percentage is null where the mean size is within the margin. Agreement between methods doesn't show that they're right.", "quantities": [{"quantity": "the free-energy barrier at 25 °C, in kJ/mol, as the largest rise from the separate reactants, their complex or an intermediate", "methods_and_checks": ["Each cluster is a free molecule, whose name gives the bond that breaks after a dash, or as atoms 1 and 2 of its SMILES, and one step's rate isn't a film's etch rate. The functionals' values are def2-TZVPD single points by PySCF 2.15.1, in SMD water unless another continuum is named, on B3LYP-D4's structures, which a learned potential proposed, and with B3LYP-D4's vibrations. Any CCSD(T) is Psi4 1.11's DLPNO, with MP2's correction to the basis limit and ωB97M-V's solvation. The separate reactants are the cluster alone, and the etchant with its waters, each at 1 mol/L but for water, which is pure. Every method's barrier is along the path whose top is the lowest found by ωB97M-V, though it may start from a minimum beside that path, and every method's highest free energy is on that same path, which needn't be the lowest by the other methods. These calculations missed their check against measurements. ωB97M-V's barriers are 13 kJ/mol (17%) off on average for molecules in water, and order 49 of 53 clearly different pairs rightly, but its differences are about as far off as the measured ones are large. Against films' etch rates it's 27 kJ/mol (30%) off for Si, Ge and their compounds, and 44 (54%) too low for metals' oxides. It orders only 24 of 35 clear pairs of films rightly, and wrongly makes nitride faster than silica in dilute HF, and Ge slower than Si in H₂O₂.", "In our oxidations by peroxides, ωB97M-V is on average 14 kJ/mol (about 12% of the barrier) above CCSD(T) at 100 highest saddles whose O–O is over 1.7 Å, by up to 49, but on average level with it at 292 shorter ones. So a barrier with a long O–O is probably too high, and its choice between two mechanisms with unlike O–O lengths is unreliable.", "The products' complex is the lowest oxidised form that was found, which may lie further steps beyond the last saddle.", "The etchant's parts start together, and the cost of bringing them together from a dilute bath is left out."], "members": [{"member": "SiH(SiH₃)F–SiH₃", "note": "Oxidation in several steps. Its zero leaves out the coming together of C₂H₄O₃ and HF from a dilute bath, whose free energy is +7 kJ/mol by ωB97M-V at 1 mol/L, from three waters round each.", "ωB97M-V": 81.6, "PBE0-D3(BJ)": 67.5, "r²SCAN-D4": 36.8, "LC-ωPBE-D3(BJ)": 96.5, "ωB97M-V in C-PCM": 92.4}, {"member": "Si(SiH₃)F₂–SiH₃", "note": "Oxidation in several steps. Its zero leaves out the coming together of C₂H₄O₃ and HF from a dilute bath, whose free energy is +7 kJ/mol by ωB97M-V at 1 mol/L, from three waters round each.", "ωB97M-V": 58.0, "PBE0-D3(BJ)": 49.6, "r²SCAN-D4": 29.4, "LC-ωPBE-D3(BJ)": 71.5, "ωB97M-V in C-PCM": 68.4}], "agreement": {"margin": 4.0, "all methods": {"on_each_member's_sign": {"agree": 2, "disagree": 0}, "on_each_pair's_order": {"agree": 1, "disagree": 0}}, "PBE0-D3(BJ) against ωB97M-V": {"on_each_member's_sign": {"agree": 2, "disagree": 0}, "on_each_pair's_order": {"agree": 1, "disagree": 0}, "mean_difference": -11.2, "mean_absolute_difference_as_percent_of_the_mean_size": 16.1, "mean_absolute_difference_in_changes_between_members_as_percent_of_their_mean_size": 24.2}, "r²SCAN-D4 against ωB97M-V": {"on_each_member's_sign": {"agree": 2, "disagree": 0}, "on_each_pair's_order": {"agree": 1, "disagree": 0}, "mean_difference": -36.7, "mean_absolute_difference_as_percent_of_the_mean_size": 52.6, "mean_absolute_difference_in_changes_between_members_as_percent_of_their_mean_size": 68.6}, "LC-ωPBE-D3(BJ) against ωB97M-V": {"on_each_member's_sign": {"agree": 2, "disagree": 0}, "on_each_pair's_order": {"agree": 1, "disagree": 0}, "mean_difference": 14.2, "mean_absolute_difference_as_percent_of_the_mean_size": 20.3, "mean_absolute_difference_in_changes_between_members_as_percent_of_their_mean_size": 5.9}, "ωB97M-V in C-PCM against ωB97M-V": {"on_each_member's_sign": {"agree": 2, "disagree": 0}, "on_each_pair's_order": {"agree": 1, "disagree": 0}, "mean_difference": 10.6, "mean_absolute_difference_as_percent_of_the_mean_size": 15.2, "mean_absolute_difference_in_changes_between_members_as_percent_of_their_mean_size": 1.7}}}, {"quantity": "the path's highest free energy above the separate reactants at 25 °C, in kJ/mol", "methods_and_checks": ["Each cluster is a free molecule, whose name gives the bond that breaks after a dash, or as atoms 1 and 2 of its SMILES, and one step's rate isn't a film's etch rate. The functionals' values are def2-TZVPD single points by PySCF 2.15.1, in SMD water unless another continuum is named, on B3LYP-D4's structures, which a learned potential proposed, and with B3LYP-D4's vibrations. Any CCSD(T) is Psi4 1.11's DLPNO, with MP2's correction to the basis limit and ωB97M-V's solvation. The separate reactants are the cluster alone, and the etchant with its waters, each at 1 mol/L but for water, which is pure. Every method's barrier is along the path whose top is the lowest found by ωB97M-V, though it may start from a minimum beside that path, and every method's highest free energy is on that same path, which needn't be the lowest by the other methods. These calculations missed their check against measurements. ωB97M-V's barriers are 13 kJ/mol (17%) off on average for molecules in water, and order 49 of 53 clearly different pairs rightly, but its differences are about as far off as the measured ones are large. Against films' etch rates it's 27 kJ/mol (30%) off for Si, Ge and their compounds, and 44 (54%) too low for metals' oxides. It orders only 24 of 35 clear pairs of films rightly, and wrongly makes nitride faster than silica in dilute HF, and Ge slower than Si in H₂O₂.", "In our oxidations by peroxides, ωB97M-V is on average 14 kJ/mol (about 12% of the barrier) above CCSD(T) at 100 highest saddles whose O–O is over 1.7 Å, by up to 49, but on average level with it at 292 shorter ones. So a barrier with a long O–O is probably too high, and its choice between two mechanisms with unlike O–O lengths is unreliable.", "The products' complex is the lowest oxidised form that was found, which may lie further steps beyond the last saddle.", "The etchant's parts start together, and the cost of bringing them together from a dilute bath is left out."], "members": [{"member": "SiH(SiH₃)F–SiH₃", "ωB97M-V": 81.6, "PBE0-D3(BJ)": 67.5, "r²SCAN-D4": 36.8, "LC-ωPBE-D3(BJ)": 96.5, "ωB97M-V in C-PCM": 92.4}, {"member": "Si(SiH₃)F₂–SiH₃", "ωB97M-V": 58.0, "PBE0-D3(BJ)": 49.6, "r²SCAN-D4": 29.4, "LC-ωPBE-D3(BJ)": 71.5, "ωB97M-V in C-PCM": 68.4}], "agreement": {"margin": 4.0, "all methods": {"on_each_member's_sign": {"agree": 2, "disagree": 0}, "on_each_pair's_order": {"agree": 1, "disagree": 0}}, "PBE0-D3(BJ) against ωB97M-V": {"on_each_member's_sign": {"agree": 2, "disagree": 0}, "on_each_pair's_order": {"agree": 1, "disagree": 0}, "mean_difference": -11.2, "mean_absolute_difference_as_percent_of_the_mean_size": 16.1, "mean_absolute_difference_in_changes_between_members_as_percent_of_their_mean_size": 24.2}, "r²SCAN-D4 against ωB97M-V": {"on_each_member's_sign": {"agree": 2, "disagree": 0}, "on_each_pair's_order": {"agree": 1, "disagree": 0}, "mean_difference": -36.7, "mean_absolute_difference_as_percent_of_the_mean_size": 52.6, "mean_absolute_difference_in_changes_between_members_as_percent_of_their_mean_size": 68.6}, "LC-ωPBE-D3(BJ) against ωB97M-V": {"on_each_member's_sign": {"agree": 2, "disagree": 0}, "on_each_pair's_order": {"agree": 1, "disagree": 0}, "mean_difference": 14.2, "mean_absolute_difference_as_percent_of_the_mean_size": 20.3, "mean_absolute_difference_in_changes_between_members_as_percent_of_their_mean_size": 5.9}, "ωB97M-V in C-PCM against ωB97M-V": {"on_each_member's_sign": {"agree": 2, "disagree": 0}, "on_each_pair's_order": {"agree": 1, "disagree": 0}, "mean_difference": 10.6, "mean_absolute_difference_as_percent_of_the_mean_size": 15.2, "mean_absolute_difference_in_changes_between_members_as_percent_of_their_mean_size": 1.7}}}]}